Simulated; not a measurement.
{"series": "Grain boundaries in TiN (rock salt): symmetric tilt about [001]", "what_changes": "the tilt angle, which is 0° on (100)", "about": "These values are gathered from the members' own records, and the series may have further members that aren't given here. A pair of members is compared in the methods that have both. The methods disagree on it if two put it in opposite orders, each by more than any stated margin, and it's otherwise too close to tell if one is within that margin. Signs are counted likewise. A percentage is null where the mean size is within the margin. Agreement between methods doesn't show that they're right.", "quantities": [{"quantity": "the boundary's energy, in J/m²", "methods_and_checks": ["DFT at 0 K in the DFT code, on the lowest form that a search with potentials found, but for any that was set aside. r²SCAN relaxed it, and PBEsol and RPBE are single points, scaled to their own bulk volumes. The boundary has the crystal's own composition. The parted faces keep the boundary's repeat, with no larger reconstruction, and may keep part of the boundary. A larger repeat or a further search may find a weaker cut. Our energies of conducting compounds' boundaries have no lab check, as we found no usable measurement."], "members": [{"member": "16.3°, Σ25 (710)[001] symmetric tilt boundary", "r²SCAN": 2.053, "PBEsol": 2.111, "RPBE": 1.598}, {"member": "18.9°, Σ37 (610)[001] symmetric tilt boundary", "note": "With all its atoms free, the cleaved cell's thin grains or its second boundary changed, and r²SCAN's work of separation was 1.38 J/m². So the half of it around that boundary was held, which can leave the work a few per cent high.", "r²SCAN": 2.129, "PBEsol": 2.197, "RPBE": 1.655}, {"member": "22.6°, Σ13 (510)[001] symmetric tilt boundary", "r²SCAN": 2.165, "PBEsol": 2.249, "RPBE": 1.634}, {"member": "28.1°, Σ17 (410)[001] symmetric tilt boundary", "r²SCAN": 2.145, "PBEsol": 2.248, "RPBE": 1.597}, {"member": "36.9°, Σ5 (310)[001] symmetric tilt boundary", "r²SCAN": 1.994, "PBEsol": 2.095, "RPBE": 1.685}, {"member": "43.6°, Σ29 (520)[001] symmetric tilt boundary", "r²SCAN": 1.987, "PBEsol": 2.111, "RPBE": 1.626}, {"member": "46.4°, Σ29 (730)[001] symmetric tilt boundary", "r²SCAN": 1.978, "PBEsol": 2.097, "RPBE": 1.6}, {"member": "53.1°, Σ5 (210)[001] symmetric tilt boundary", "r²SCAN": 1.81, "PBEsol": 1.956, "RPBE": 1.374}, {"member": "61.9°, Σ17 (530)[001] symmetric tilt boundary", "r²SCAN": 2.169, "PBEsol": 2.239, "RPBE": 1.817}, {"member": "67.4°, Σ13 (320)[001] symmetric tilt boundary", "r²SCAN": 2.097, "PBEsol": 2.161, "RPBE": 1.764}, {"member": "73.7°, Σ25 (430)[001] symmetric tilt boundary", "r²SCAN": 1.936, "PBEsol": 1.996, "RPBE": 1.648}, {"member": "77.3°, Σ41 (540)[001] symmetric tilt boundary", "note": "Few or none of the search's random starts led straight to this form, so a lower one may well exist. A lower candidate was set aside, since its grains had distorted to their middles or its relaxation hadn't ended.", "r²SCAN": 1.792, "PBEsol": 1.84, "RPBE": 1.54}], "agreement": {"margin": 0.02, "all methods": {"on_each_member's_sign": {"agree": 12, "disagree": 0}, "on_each_pair's_order": {"agree": 38, "disagree": 16, "too_close_to_tell": 12}}, "PBEsol against r²SCAN": {"on_each_member's_sign": {"agree": 12, "disagree": 0}, "on_each_pair's_order": {"agree": 55, "disagree": 0, "too_close_to_tell": 11}, "mean_difference": 0.0871, "mean_absolute_difference_as_percent_of_the_mean_size": 4.3, "mean_absolute_difference_in_changes_between_members_as_percent_of_their_mean_size": 24.1}, "RPBE against r²SCAN": {"on_each_member's_sign": {"agree": 12, "disagree": 0}, "on_each_pair's_order": {"agree": 39, "disagree": 14, "too_close_to_tell": 13}, "mean_difference": -0.393, "mean_absolute_difference_as_percent_of_the_mean_size": 19.4, "mean_absolute_difference_in_changes_between_members_as_percent_of_their_mean_size": 75.2}}}, {"quantity": "the work of separation, in J/m²", "methods_and_checks": ["DFT at 0 K in the DFT code, on the lowest form that a search with potentials found, but for any that was set aside. r²SCAN relaxed it, and PBEsol and RPBE are single points, scaled to their own bulk volumes. The boundary has the crystal's own composition. The parted faces keep the boundary's repeat, with no larger reconstruction, and may keep part of the boundary. A larger repeat or a further search may find a weaker cut. Our energies of conducting compounds' boundaries have no lab check, as we found no usable measurement."], "members": [{"member": "16.3°, Σ25 (710)[001] symmetric tilt boundary", "r²SCAN": 1.42, "PBEsol": 1.44, "RPBE": 0.84}, {"member": "18.9°, Σ37 (610)[001] symmetric tilt boundary", "note": "With all its atoms free, the cleaved cell's thin grains or its second boundary changed, and r²SCAN's work of separation was 1.38 J/m². So the half of it around that boundary was held, which can leave the work a few per cent high.", "r²SCAN": 1.44, "PBEsol": 1.43, "RPBE": 0.89}, {"member": "22.6°, Σ13 (510)[001] symmetric tilt boundary", "r²SCAN": 1.44, "PBEsol": 1.43, "RPBE": 0.94}, {"member": "28.1°, Σ17 (410)[001] symmetric tilt boundary", "r²SCAN": 1.64, "PBEsol": 1.6, "RPBE": 1.13}, {"member": "36.9°, Σ5 (310)[001] symmetric tilt boundary", "r²SCAN": 2.0, "PBEsol": 2.01, "RPBE": 1.23}, {"member": "43.6°, Σ29 (520)[001] symmetric tilt boundary", "r²SCAN": 2.16, "PBEsol": 2.11, "RPBE": 1.4}, {"member": "46.4°, Σ29 (730)[001] symmetric tilt boundary", "r²SCAN": 2.17, "PBEsol": 2.14, "RPBE": 1.42}, {"member": "53.1°, Σ5 (210)[001] symmetric tilt boundary", "r²SCAN": 2.73, "PBEsol": 2.68, "RPBE": 2.04}, {"member": "61.9°, Σ17 (530)[001] symmetric tilt boundary", "r²SCAN": 2.22, "PBEsol": 2.25, "RPBE": 1.43}, {"member": "67.4°, Σ13 (320)[001] symmetric tilt boundary", "r²SCAN": 2.26, "PBEsol": 2.27, "RPBE": 1.41}, {"member": "73.7°, Σ25 (430)[001] symmetric tilt boundary", "r²SCAN": 2.34, "PBEsol": 2.36, "RPBE": 1.42}, {"member": "77.3°, Σ41 (540)[001] symmetric tilt boundary", "note": "Few or none of the search's random starts led straight to this form, so a lower one may well exist. A lower candidate was set aside, since its grains had distorted to their middles or its relaxation hadn't ended.", "r²SCAN": 2.65, "PBEsol": 2.69, "RPBE": 1.71}], "agreement": {"margin": 0.04, "all methods": {"on_each_member's_sign": {"agree": 12, "disagree": 0}, "on_each_pair's_order": {"agree": 52, "disagree": 0, "too_close_to_tell": 14}}, "PBEsol against r²SCAN": {"on_each_member's_sign": {"agree": 12, "disagree": 0}, "on_each_pair's_order": {"agree": 60, "disagree": 0, "too_close_to_tell": 6}, "mean_difference": -0.005, "mean_absolute_difference_as_percent_of_the_mean_size": 1.3, "mean_absolute_difference_in_changes_between_members_as_percent_of_their_mean_size": 7.0}, "RPBE against r²SCAN": {"on_each_member's_sign": {"agree": 12, "disagree": 0}, "on_each_pair's_order": {"agree": 53, "disagree": 0, "too_close_to_tell": 13}, "mean_difference": -0.717, "mean_absolute_difference_as_percent_of_the_mean_size": 35.2, "mean_absolute_difference_in_changes_between_members_as_percent_of_their_mean_size": 33.7}}}, {"quantity": "the excess volume, in Å³/Å²", "methods_and_checks": ["DFT at 0 K in the DFT code, on the lowest form that a search with potentials found, but for any that was set aside. r²SCAN relaxed it, and PBEsol and RPBE are single points, scaled to their own bulk volumes. The boundary has the crystal's own composition. The parted faces keep the boundary's repeat, with no larger reconstruction, and may keep part of the boundary. A larger repeat or a further search may find a weaker cut. Our energies of conducting compounds' boundaries have no lab check, as we found no usable measurement."], "members": [{"member": "16.3°, Σ25 (710)[001] symmetric tilt boundary", "r²SCAN": 1.04}, {"member": "18.9°, Σ37 (610)[001] symmetric tilt boundary", "note": "With all its atoms free, the cleaved cell's thin grains or its second boundary changed, and r²SCAN's work of separation was 1.38 J/m². So the half of it around that boundary was held, which can leave the work a few per cent high.", "r²SCAN": 1.06}, {"member": "22.6°, Σ13 (510)[001] symmetric tilt boundary", "r²SCAN": 1.24}, {"member": "28.1°, Σ17 (410)[001] symmetric tilt boundary", "r²SCAN": 1.28}, {"member": "36.9°, Σ5 (310)[001] symmetric tilt boundary", "r²SCAN": 0.64}, {"member": "43.6°, Σ29 (520)[001] symmetric tilt boundary", "r²SCAN": 0.76}, {"member": "46.4°, Σ29 (730)[001] symmetric tilt boundary", "r²SCAN": 0.81}, {"member": "53.1°, Σ5 (210)[001] symmetric tilt boundary", "r²SCAN": 0.96}, {"member": "61.9°, Σ17 (530)[001] symmetric tilt boundary", "r²SCAN": 0.52}, {"member": "67.4°, Σ13 (320)[001] symmetric tilt boundary", "r²SCAN": 0.46}, {"member": "73.7°, Σ25 (430)[001] symmetric tilt boundary", "r²SCAN": 0.36}, {"member": "77.3°, Σ41 (540)[001] symmetric tilt boundary", "note": "Few or none of the search's random starts led straight to this form, so a lower one may well exist. A lower candidate was set aside, since its grains had distorted to their middles or its relaxation hadn't ended.", "r²SCAN": 0.28}]}]}